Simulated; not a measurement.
{"series": "Single impacts of Ar on a rearranged form of amorphous Al₂O₃ with F, along the normal, aimed at point 1 of an evenly scattered sequence", "what_changes": "the impact's energy", "about": "These values are gathered from the members' own records, and the series may have further members that aren't given here. A pair of members is compared in the methods that have both. The methods disagree on it if two put it in opposite orders, each by more than any stated margin, and it's otherwise too close to tell if one is within that margin. Signs are counted likewise. A percentage is null where the mean size is within the margin. Agreement between methods doesn't show that they're right.", "quantities": [{"quantity": "the share of its energy that the projectile takes away, in %", "methods_and_checks": ["Each value is from one trajectory of a neutral atom into a slab at rest, by Born–Oppenheimer dynamics in VASP in the functional that is named. It hasn't been checked against measurements. The periodic cells are small, which can change what leaves and the damage. Such cells were tested against much larger ones with Ar, on a learned potential. Where either cell lost an atom off its top, both lost as many in about 70%. The counts of broken bonds differed by 28% of their mean. Bonds are judged by distance."], "members": [{"member": "15 eV", "note": "In r²SCAN: The Ar is reflected, and keeps 2.59 eV (17.2% of its energy). Nothing else leaves within 253 fs. No bond is left broken or new.", "r²SCAN": 17.2}, {"member": "25 eV", "note": "In r²SCAN: The Ar is reflected, and keeps 3.77 eV (15.1% of its energy). Nothing else leaves within 227 fs. No bond is left broken or new.", "r²SCAN": 15.1}, {"member": "35 eV", "note": "In r²SCAN: The Ar is reflected, and keeps 3.12 eV (8.9% of its energy). Nothing else leaves within 232 fs. Once relaxed, atoms of the slab that have moved by over 1 Å: 1 Al and 1 F (the deepest began 0.5 Å beneath the host's top). The furthest move is 4.17 Å. Bonds between its remaining atoms that are broken: 2 Al–O and 1 Al–F. New ones: 3 Al–O and 1 Al–F (1.69 to 2.09 Å).", "r²SCAN": 8.9}, {"member": "50 eV", "note": "In r²SCAN: The Ar is still trapped at the end, and once relaxed lies 4.3 Å beneath the host's top, 2.38 Å from the nearest O. Nothing leaves within 241 fs. Once relaxed, atoms of the slab that have moved by over 1 Å: 1 Al and 1 F (the deepest began 0.5 Å beneath the host's top). The furthest move is 5.02 Å. Bonds between its remaining atoms that are broken: 1 Al–O and 1 Al–F. New ones: 3 Al–O and 2 Al–F (1.90 to 2.13 Å). Its own record lists a doubt.", "r²SCAN": 0.0}]}, {"quantity": "the projectile's greatest depth beneath the host's highest atom, in Å", "methods_and_checks": ["Each value is from one trajectory of a neutral atom into a slab at rest, by Born–Oppenheimer dynamics in VASP in the functional that is named. It hasn't been checked against measurements."], "members": [{"member": "15 eV", "r²SCAN": 0.0}, {"member": "25 eV", "r²SCAN": 0.44}, {"member": "35 eV", "r²SCAN": 0.87}, {"member": "50 eV", "note": "Its own record lists a doubt.", "r²SCAN": 4.43}]}, {"quantity": "the greatest kinetic energy of any of the slab's atoms, in eV", "methods_and_checks": ["Each value is from one trajectory of a neutral atom into a slab at rest, by Born–Oppenheimer dynamics in VASP in the functional that is named. It hasn't been checked against measurements."], "members": [{"member": "15 eV", "r²SCAN": 3.96}, {"member": "25 eV", "r²SCAN": 5.62}, {"member": "35 eV", "r²SCAN": 9.26}, {"member": "50 eV", "note": "Its own record lists a doubt.", "r²SCAN": 15.21}]}, {"quantity": "the potential energy at the step with the greatest force on the projectile, in eV", "methods_and_checks": ["Single points in VASP on structures from one r²SCAN trajectory for each member, counted from the slab at rest and the projectile far away. All the methods share those structures, and what an impact leaves is partly chance, so their agreement doesn't make a jump between members a trend. No such energy has been checked against a measurement."], "members": [{"member": "15 eV", "r²SCAN": 5.45, "r²SCAN+rVV10": 5.27, "PBEsol": 5.1, "RPBE": 5.97}, {"member": "25 eV", "r²SCAN": 7.97, "r²SCAN+rVV10": 7.78, "PBEsol": 7.49, "RPBE": 8.49, "HSE06": 8.08}, {"member": "35 eV", "r²SCAN": 10.7, "r²SCAN+rVV10": 10.5, "PBEsol": 10.1, "RPBE": 11.21}, {"member": "50 eV", "note": "Its own record lists a doubt.", "r²SCAN": 14.76, "r²SCAN+rVV10": 14.57, "PBEsol": 13.96, "RPBE": 15.24, "HSE06": 14.84}], "agreement": {"margin": 0.2, "all methods": {"on_each_member's_sign": {"agree": 4, "disagree": 0}, "on_each_pair's_order": {"agree": 6, "disagree": 0}}, "r²SCAN+rVV10 against r²SCAN": {"on_each_member's_sign": {"agree": 4, "disagree": 0}, "on_each_pair's_order": {"agree": 6, "disagree": 0}, "mean_difference": -0.19, "mean_absolute_difference_as_percent_of_the_mean_size": 2.0, "mean_absolute_difference_in_changes_between_members_as_percent_of_their_mean_size": 0.2}, "PBEsol against r²SCAN": {"on_each_member's_sign": {"agree": 4, "disagree": 0}, "on_each_pair's_order": {"agree": 6, "disagree": 0}, "mean_difference": -0.557, "mean_absolute_difference_as_percent_of_the_mean_size": 5.7, "mean_absolute_difference_in_changes_between_members_as_percent_of_their_mean_size": 4.8}, "RPBE against r²SCAN": {"on_each_member's_sign": {"agree": 4, "disagree": 0}, "on_each_pair's_order": {"agree": 6, "disagree": 0}, "mean_difference": 0.508, "mean_absolute_difference_as_percent_of_the_mean_size": 5.2, "mean_absolute_difference_in_changes_between_members_as_percent_of_their_mean_size": 0.4}, "HSE06 against r²SCAN": {"on_each_member's_sign": {"agree": 2, "disagree": 0}, "on_each_pair's_order": {"agree": 1, "disagree": 0}, "mean_difference": 0.095, "mean_absolute_difference_as_percent_of_the_mean_size": 0.8, "mean_absolute_difference_in_changes_between_members_as_percent_of_their_mean_size": 0.4}}}, {"quantity": "the lasting energy of the relaxed slab and of all that left it, in eV", "methods_and_checks": ["Single points in VASP on structures from one r²SCAN trajectory for each member, counted from the slab at rest and the projectile far away. All the methods share those structures, and what an impact leaves is partly chance, so their agreement doesn't make a jump between members a trend. No such energy has been checked against a measurement. The periodic cells are small, which can change what leaves and the damage. Such cells were tested against much larger ones with Ar, on a learned potential. Where either cell lost an atom off its top, both lost as many in about 70%. The counts of broken bonds differed by 28% of their mean. Bonds are judged by distance."], "members": [{"member": "15 eV", "note": "No bond is left broken or new."}, {"member": "25 eV", "note": "No bond is left broken or new."}, {"member": "35 eV", "r²SCAN": 0.66, "r²SCAN+rVV10": 0.63, "PBEsol": 0.56, "RPBE": 0.66}, {"member": "50 eV", "note": "Its own record lists a doubt.", "r²SCAN": 5.41, "r²SCAN+rVV10": 5.11, "PBEsol": 4.84, "RPBE": 6.25}], "agreement": {"margin": 0.3, "all methods": {"on_each_member's_sign": {"agree": 2, "disagree": 0}, "on_each_pair's_order": {"agree": 1, "disagree": 0}}, "r²SCAN+rVV10 against r²SCAN": {"on_each_member's_sign": {"agree": 2, "disagree": 0}, "on_each_pair's_order": {"agree": 1, "disagree": 0}, "mean_difference": -0.165, "mean_absolute_difference_as_percent_of_the_mean_size": 5.4, "mean_absolute_difference_in_changes_between_members_as_percent_of_their_mean_size": 5.7}, "PBEsol against r²SCAN": {"on_each_member's_sign": {"agree": 2, "disagree": 0}, "on_each_pair's_order": {"agree": 1, "disagree": 0}, "mean_difference": -0.335, "mean_absolute_difference_as_percent_of_the_mean_size": 11.0, "mean_absolute_difference_in_changes_between_members_as_percent_of_their_mean_size": 9.9}, "RPBE against r²SCAN": {"on_each_member's_sign": {"agree": 2, "disagree": 0}, "on_each_pair's_order": {"agree": 1, "disagree": 0}, "mean_difference": 0.42, "mean_absolute_difference_as_percent_of_the_mean_size": 13.8, "mean_absolute_difference_in_changes_between_members_as_percent_of_their_mean_size": 17.7}}}]}